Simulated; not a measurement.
{"material": "Pa-3 MgTe₂(100) on Ibam Ba₂ZnSb₂(010)", "family": "junctions of semiconductors and insulators", "design": {"substrate": "Ba2ZnSb2", "film": "MgTe2", "fit": 1}, "method": "One abrupt interface between two stoichiometric slabs in vacuum, at 0 K, with the film strained to the substrate. Indices are on the axes of each space group's standard setting. Each crystal was relaxed beforehand in r²SCAN+rVV10 in VASP. The learned potential PET-MAD ranked its faces and endings, and with D3 chose the arrangement, and but for magnetic metals and some other magnets set the film's thinning and inner displacements and each slab's far face, which DFT holds as they are. r²SCAN+rVV10 in our DFT code (PAW, 480 eV, dipole correction) relaxed up to 6 Å on each side of the interface, and the same atoms of each slab alone, for up to three pairs of endings. The values are those of the pair with the highest work of separation less the cost of its two cuts, which is the potential's less what the bare slabs gain in DFT. Band edges are those of the unstrained bulk crystals in HSE06, plus any spin–orbit shift from r²SCAN in VASP, lined up by the atoms' potentials in each slab's middle, and followed to the interface along any field there.", "check_against_measurements": {"summary": "The valence offsets were compared with published measurements on 103 pairs, whatever face was measured, and the conduction offsets on 40, many of them derived from measured gaps. They were 0.91 and 0.93 eV off (root mean square). Half of the valence offsets were within 0.38 eV, but 19 missed by over 1 eV, and the worst by 3.9 eV. Sorted afterwards, those with a face that is said to be made neutral by a partly filled plane, or with a warning of a field, did no better than predicting no change, and those with a gap of over 6 eV were about 1.2 eV off. The work and the dipole are unchecked. About a fifth of the library was added after this comparison: most of its magnets, ordered alloys and semimetals, every crystal of over 24 atoms, and those with Pr, Nd or a noble gas.", "properties": {"valence offset": {"bar": "missed, with a mean error in a change of 0.92 eV, against a bar of 0.35 and 1.76 for predicting no change", "least_change_taken_as_resolved": "0.95 eV"}, "conduction offset": {"bar": "missed, with a mean error in a change of 0.70 eV, against a bar of 0.35 and 1.42 for predicting no change", "least_change_taken_as_resolved": "0.95 eV"}}}, "known_limit": "Our DFT code often warns that a k-mesh, which is shifted off Γ, lacks the crystal's symmetry. For 107 bulk crystals with that warning, the HSE06 gaps were within 0.1 eV of VASP's. Its effect on the slabs is untested.", "warnings": ["Nothing tests how far the two crystals would react in time, or whether this interface could be grown. Other faces, endings or oxygen contents can give very different values."], "caution": "Some of these results are doubtful; see the notes after them.", "substrate": {"formula": "Ba2ZnSb2", "space_group": "Ibam", "lattice_lengths_A": [7.205, 14.174, 6.968], "face": "(010)", "cells_in_the_ending": 1, "outer_planes_before_relaxing": "Ba₂, Sb₂ at 0.4 Å, Zn₂ at 1.9 Å", "on_the_relaxed_bare_face": "each element's outermost atom lies at a depth of 0.0 Å for Ba, 0.3 Å for Sb and 1.9 Å for Zn", "hse06_gap_eV": 0.62, "r2scan_rvv10_gap_without_spin_orbit_coupling_eV": 0.56, "spin_orbit_coupling_included": true, "bare_ionisation_energy_eV": 3.01, "bare_electron_affinity_eV": 2.4}, "film": {"formula": "MgTe2", "space_group": "Pa-3", "lattice_lengths_A": [7.043, 7.043, 7.043], "face": "(100)", "cells_in_the_ending": 1, "outer_planes_before_relaxing": "Te₂, Mg₂ at 0.8 Å, Te₂ at 1.6 Å", "on_the_relaxed_bare_face": "each element's outermost atom lies at a depth of 0.0 Å for Te and 1.1 Å for Mg", "note": "The lattice lengths are the unstrained crystal's, and the bare levels the strained film's.", "hse06_gap_eV": 1.74, "r2scan_rvv10_gap_without_spin_orbit_coupling_eV": 1.33, "spin_orbit_coupling_included": true, "bare_ionisation_energy_eV": 5.52, "bare_electron_affinity_eV": 3.78}, "fit": "1 cell of MgTe₂(100) on 1 of Ba₂ZnSb₂(010), with [001] along [001], in 50.2 Å² and 82 atoms; the film is strained by +2.3% and −1.1% in the plane and −0.2% along its normal", "values": {"valence_offset_eV": -0.31, "conduction_offset_eV": 0.82, "work_of_separation_J_per_m2": 0.89, "shortest_distance_across_A": 2.79, "interface_dipole_eV": 2.2, "alignment": "straddling (type I), with the lower conduction edge in Ba₂ZnSb₂ and the higher valence edge in Ba₂ZnSb₂"}, "standard_errors": {}, "definitions": {"valence_offset_eV": "The film's valence edge less the substrate's.", "conduction_offset_eV": "The film's conduction edge less the substrate's.", "work_of_separation_J_per_m2": "The energy to part the interface into two relaxed slabs, with the film still strained.", "shortest_distance_across_A": "The shortest distance between an atom of the substrate and one of the film.", "interface_dipole_eV": "How far joining raises the film's levels against the substrate's, from where a common vacuum level puts them."}, "search": ["the learned potential PET-MAD, with D3's dispersion, relaxed 32 placings, and has a work of separation of 0.90 J/m² for this one", "Ba₂ZnSb₂ ends, before relaxing and in one cell of its face, in Ba₂, Sb₂ at 0.4 Å, Zn₂ at 1.9 Å", "MgTe₂ ends, before relaxing and in one cell of its face, in Te₂, Mg₂ at 0.8 Å, Te₂ at 1.6 Å"], "other_endings": [], "bonding": "shortest distance across 2.79 Å (Te–Sb, the film's atom first); contacts within 1.17 times their covalent radii and 0.7 Å of both atoms' shortest: Te–Sb 4.0 per nm² at 2.79 Å, Te–Ba 8.0 per nm² at 3.37–3.62 Å", "structure": {"cell_A": [[6.968, 0.0, 0.0], [0.0, 7.205, 0.0], [0.0, 0.0, 64.0]], "symbols": "Ba Ba Sb Sb Zn Zn Sb Sb Ba Ba Ba Ba Sb Sb Zn Zn Sb Sb Ba Ba Ba Ba Sb Sb Zn Zn Sb Sb Ba Ba Ba Ba Sb Sb Zn Zn Sb Sb Ba Ba Te Te Mg Mg Te Te Te Te Mg Mg Te Te Te Te Mg Mg Te Te Te Te Mg Mg Te Te Te Te Mg Mg Te Te Te Te Mg Mg Te Te Te Te Mg Mg Te Te", "substrate_atoms": 40, "positions_from_the_learned_potential_A": [[0.0, 5.69, 6.64], [3.49, 1.53, 6.64], [3.49, 5.1, 6.99], [0.0, 2.13, 6.99], [1.75, 3.61, 8.56], [5.23, 3.61, 8.56], [3.49, 2.13, 10.08], [0.01, 5.09, 10.08], [0.01, 1.45, 10.49], [3.49, 5.76, 10.49], [3.48, 2.14, 13.66], [0.0, 5.07, 13.66], [0.0, 1.48, 14.03], [3.48, 5.73, 14.03], [5.23, 0.0, 15.6], [1.74, 0.0, 15.6], [0.0, 5.73, 17.16], [3.48, 1.48, 17.16], [3.48, 5.07, 17.53], [6.97, 2.14, 17.53], [0.0, 5.74, 20.74], [3.48, 1.46, 20.74], [3.48, 5.08, 21.12], [0.0, 2.12, 21.12], [1.74, 3.6, 22.68], [5.23, 3.6, 22.68], [3.48, 2.12, 24.25], [0.0, 5.08, 24.25], [6.97, 1.46, 24.62], [3.48, 5.74, 24.62], [3.5, 2.15, 27.71], [0.0, 5.06, 27.73], [6.96, 1.48, 28.26], [3.47, 5.75, 28.28], [5.28, 7.14, 29.8], [1.79, 0.12, 29.8], [0.14, 5.52, 31.07], [3.63, 1.73, 31.07], [3.36, 5.27, 32.43], [6.83, 1.94, 32.54], [3.04, 4.57, 57.35], [6.52, 2.65, 57.36], [3.93, 1.96, 56.29], [0.44, 5.26, 56.29], [4.68, 6.23, 55.84], [1.19, 0.99, 55.84], [1.3, 4.56, 53.7], [4.79, 2.66, 53.7], [0.51, 1.76, 53.02], [3.99, 5.46, 53.02], [6.67, 6.23, 52.19], [3.18, 0.99, 52.2], [3.18, 4.59, 50.26], [6.67, 2.62, 50.27], [3.97, 1.81, 49.48], [0.48, 5.41, 49.47], [4.76, 6.23, 48.68], [1.27, 0.99, 48.68], [1.27, 4.59, 46.75], [4.76, 2.62, 46.75], [0.48, 1.8, 45.96], [3.97, 5.41, 45.95], [6.67, 6.23, 45.16], [3.18, 0.99, 45.17], [3.18, 4.59, 43.23], [6.67, 2.62, 43.24], [3.97, 1.81, 42.45], [0.48, 5.41, 42.44], [4.76, 6.23, 41.65], [1.27, 0.99, 41.65], [1.27, 4.59, 39.72], [4.76, 2.62, 39.72], [0.48, 1.84, 38.89], [3.96, 5.37, 38.87], [6.66, 6.23, 38.16], [3.17, 0.97, 38.17], [3.41, 5.09, 36.0], [6.89, 2.12, 36.03], [4.19, 2.48, 36.02], [0.72, 4.73, 36.02], [6.43, 5.88, 33.74], [2.98, 1.25, 33.74]], "relaxed_positions_A": [[0.0, 5.69, 6.64], [3.49, 1.53, 6.64], [3.49, 5.1, 6.99], [0.0, 2.13, 6.99], [1.75, 3.61, 8.56], [5.23, 3.61, 8.56], [3.49, 2.13, 10.08], [0.01, 5.09, 10.08], [0.01, 1.45, 10.49], [3.49, 5.76, 10.49], [3.48, 2.14, 13.66], [0.0, 5.07, 13.66], [0.0, 1.48, 14.03], [3.48, 5.73, 14.03], [5.23, 0.0, 15.6], [1.74, 0.0, 15.6], [0.0, 5.73, 17.16], [3.48, 1.48, 17.16], [3.48, 5.07, 17.53], [6.97, 2.14, 17.53], [0.0, 5.74, 20.74], [3.48, 1.46, 20.74], [3.48, 5.08, 21.12], [0.0, 2.12, 21.12], [1.74, 3.6, 22.68], [5.23, 3.6, 22.68], [3.48, 2.12, 24.25], [0.0, 5.08, 24.25], [6.97, 1.46, 24.62], [3.48, 5.74, 24.62], [3.49, 2.14, 27.74], [0.0, 5.08, 27.75], [6.95, 1.49, 28.25], [3.46, 5.74, 28.27], [5.27, 7.12, 29.81], [1.78, 0.13, 29.81], [0.17, 5.52, 31.08], [3.65, 1.72, 31.09], [3.37, 5.28, 32.4], [6.84, 1.93, 32.49], [3.05, 4.56, 57.38], [6.52, 2.65, 57.39], [3.93, 1.96, 56.31], [0.44, 5.25, 56.31], [4.69, 6.23, 55.86], [1.2, 0.99, 55.87], [1.31, 4.56, 53.73], [4.79, 2.65, 53.73], [0.51, 1.75, 53.05], [4.0, 5.45, 53.05], [6.67, 6.22, 52.22], [3.19, 0.98, 52.22], [3.19, 4.59, 50.29], [6.67, 2.62, 50.29], [3.97, 1.8, 49.5], [0.49, 5.4, 49.5], [4.76, 6.22, 48.71], [1.27, 0.98, 48.71], [1.27, 4.58, 46.78], [4.76, 2.62, 46.78], [0.49, 1.8, 45.99], [3.97, 5.4, 45.98], [6.67, 6.22, 45.19], [3.19, 0.98, 45.2], [3.19, 4.59, 43.26], [6.67, 2.62, 43.27], [3.97, 1.8, 42.48], [0.49, 5.4, 42.47], [4.76, 6.22, 41.68], [1.27, 0.98, 41.68], [1.27, 4.58, 39.75], [4.76, 2.62, 39.75], [0.48, 1.83, 38.9], [3.96, 5.37, 38.89], [6.67, 6.22, 38.19], [3.18, 0.98, 38.19], [3.43, 5.1, 36.01], [6.9, 2.11, 36.03], [4.2, 2.48, 36.03], [0.73, 4.72, 36.04], [6.41, 5.85, 33.75], [2.95, 1.3, 33.75]], "largest_force_eV_per_A": 0.032}, "notes_on_the_results": {"warnings": ["The joined cell has rearranged, moving an atom of Te in MgTe₂ by 1.9 Å, and another search could end elsewhere.", "The crystals have begun to react or mix, and the values include that. These atoms have lost at least half of their shortest bonds to their own crystal, and are bonded to the other: 1 Te of MgTe₂ (from Te to Sb) and 1 Te of MgTe₂ (from Mg to Sb)."]}, "run_times": ["structure search with the learned potential PET-MAD and D3 (82 atoms): 255 s on 16 vCPUs (Intel Xeon).", "r²SCAN+rVV10 potentials and edges of a bulk crystal in our DFT code, 2 runs (10 to 12 atoms): 6 to 10 s each on 16 vCPUs (AMD EPYC).", "HSE06 band edges of a bulk crystal in our DFT code, 2 runs (10 to 12 atoms): 18 to 20 s each on 16 vCPUs (AMD EPYC).", "r²SCAN+rVV10 relaxation of a slab in our DFT code, 3 runs (40 to 82 atoms): 37 to 116 s each on 16 vCPUs (Intel Xeon).", "r²SCAN+rVV10 single point of a slab in our DFT code, 3 runs (40 to 82 atoms): 34 to 206 s each on 16 vCPUs (AMD EPYC)."]}